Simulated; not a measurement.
{"series": "Ag at the Σ5 (310)[001] symmetric tilt boundary of fcc metals", "what_changes": "the host", "about": "These values are gathered from the members' own records, and the series may have further members that aren't given here. A pair of members is compared in the methods that have both. The methods disagree on it if two put it in opposite orders, each by more than any stated margin, and it's otherwise too close to tell if one is within that margin. Signs are counted likewise. A percentage is null where the mean size is within the margin. Agreement between methods doesn't show that they're right.", "quantities": [{"quantity": "segregation energy, in eV: the guest's lowest form at the boundary less its lowest in the bulk, so negative where it's bound", "methods_and_checks": ["r²SCAN relaxations, from a learned potential's search, with the other methods as single points on those structures, scaled to their own lattices. They're at 0 K, with one guest in a small periodic cell. In our tests on 14 cases in metals, twice the area moved the lowest segregation energy by 0.04 eV on average (6% of the mean size, and at most 0.20 eV), and the change in the work of separation by 0.05 eV on average (5% of the mean size, and at most 0.39 eV). Harder searches on other potentials found a form over 0.05 eV lower, in the bulk or at the boundary, in none of 40 random cases, and on the faces in 1 of 40. This sort missed its lab check, of segregation energies in metals. Differences between guests' enthalpies in one metal were off by 0.43 eV, or 139% of their measured size. The median of three of our higher-energy boundaries stood for a polycrystal. Ours is the lowest site's energy at 0 K, while a measurement is made hot, and averages over many sites."], "members": [{"member": "Cu", "r²SCAN": -0.79, "PBEsol": -0.77, "RPBE": -0.66}, {"member": "Rh", "r²SCAN": -0.75, "PBEsol": -0.72, "RPBE": -0.71}, {"member": "Ir", "r²SCAN": -1.04, "PBEsol": -0.98, "RPBE": -1.01}], "agreement": {"margin": 0.05, "all methods": {"on_each_member's_sign": {"agree": 3, "disagree": 0}, "on_each_pair's_order": {"agree": 2, "disagree": 0, "too_close_to_tell": 1}}, "PBEsol against r²SCAN": {"on_each_member's_sign": {"agree": 3, "disagree": 0}, "on_each_pair's_order": {"agree": 2, "disagree": 0, "too_close_to_tell": 1}, "mean_difference": 0.0367, "mean_absolute_difference_as_percent_of_the_mean_size": 4.3, "mean_absolute_difference_in_changes_between_members_as_percent_of_their_mean_size": 13.8}, "RPBE against r²SCAN": {"on_each_member's_sign": {"agree": 3, "disagree": 0}, "on_each_pair's_order": {"agree": 2, "disagree": 0, "too_close_to_tell": 1}, "mean_difference": 0.0667, "mean_absolute_difference_as_percent_of_the_mean_size": 7.8, "mean_absolute_difference_in_changes_between_members_as_percent_of_their_mean_size": 34.5}}}, {"quantity": "change in the ideal work of separation, in eV for each guest, when the boundary is parted into two free faces, with the guest in its lowest form on or just under either face", "methods_and_checks": ["r²SCAN relaxations, from a learned potential's search, with the other methods as single points on those structures, scaled to their own lattices. They're at 0 K, with one guest in a small periodic cell. In our tests on 14 cases in metals, twice the area moved the lowest segregation energy by 0.04 eV on average (6% of the mean size, and at most 0.20 eV), and the change in the work of separation by 0.05 eV on average (5% of the mean size, and at most 0.39 eV). Harder searches on other potentials found a form over 0.05 eV lower, in the bulk or at the boundary, in none of 40 random cases, and on the faces in 1 of 40. This sort passed its lab check, of the sign of a guest's effect on cohesion in metals. Most of those measurements are loose, and the size of the change is unchecked."], "members": [{"member": "Cu", "r²SCAN": -0.06, "PBEsol": -0.01, "RPBE": -0.1}, {"member": "Rh", "r²SCAN": -0.93, "PBEsol": -0.98, "RPBE": -0.94}, {"member": "Ir", "r²SCAN": -1.25, "PBEsol": -1.3, "RPBE": -1.27}], "agreement": {"margin": 0.05, "all methods": {"on_each_member's_sign": {"agree": 2, "disagree": 0, "too_close_to_tell": 1}, "on_each_pair's_order": {"agree": 3, "disagree": 0}}, "PBEsol against r²SCAN": {"on_each_member's_sign": {"agree": 2, "disagree": 0, "too_close_to_tell": 1}, "on_each_pair's_order": {"agree": 3, "disagree": 0}, "mean_difference": -0.0167, "mean_absolute_difference_as_percent_of_the_mean_size": 6.7, "mean_absolute_difference_in_changes_between_members_as_percent_of_their_mean_size": 8.4}, "RPBE against r²SCAN": {"on_each_member's_sign": {"agree": 3, "disagree": 0}, "on_each_pair's_order": {"agree": 3, "disagree": 0}, "mean_difference": -0.0233, "mean_absolute_difference_as_percent_of_the_mean_size": 3.1, "mean_absolute_difference_in_changes_between_members_as_percent_of_their_mean_size": 2.5}}}]}